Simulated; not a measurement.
{"property": "ideal tensile strength", "host": "Mo", "host_structure": "bcc", "load": "tension along [1 0 0]", "guest": "Se on 1 of 16 Mo sites", "cell": "Mo15Se", "series": ["The ideal strength of bcc Mo in tension along [1 0 0], with a guest on 1 of 16 Mo sites", "The ideal strength of bcc Mo in tension along [1 0 0], by its share of Se on Mo sites"], "definition": "The crystal is stretched along [1 0 0], which is z, with its atoms and the other five stresses relaxed. The x axis is along [0 1 0]. The guests form an ordered, neutral superlattice, whether or not so much would dissolve. Its planes of guests can set the peak, so a random solution's strength may be quite different. The ideal strength is the first peak of the true stress against the engineering strain, along a path that keeps the cell's periodicity and the symmetry that the load leaves. It is an upper bound for a crystal with no defects, and real ones usually fail far below it.", "method": "r²SCAN, PBEsol and RPBE each relaxed the crystal and followed its own path, in VASP 6.6.1 (a patched build), in a cell of 16 atoms with 432 k-points and Methfessel–Paxton smearing of 0.2 eV. All values are from plane waves to 600 eV and the PAW datasets Mo_sv_GW and Se_GW. Stresses were corrected for the basis's Pulay stress. An optimiser of ours relaxed whatever the load's symmetry leaves free, until what was left should change the stress by about 1% or 0.02 GPa, though a point, even the peak, can be some 6% high where the crystal is about to give way. The highest point was then nudged, within that symmetry, and relaxed again more tightly. A fall of under 2% or 0.12 GPa isn't counted as a peak. The peak is the highest calculated point, so its strain can be off by half a step, and its stress can be about 2% low. The runs had no spin, and at the highest stress a start from parallel moments found no lower state. With no load, the cell was also relaxed from a shake, which found nothing over 0.015 eV lower. The pure host's path, on its own usual k-mesh, was tested near its highest stress, and further back if it was unstable there. The test took the phonons by finite displacements (Phonopy), at the 32 wavevectors of a supercell of 32 atoms with 216 k-points, and long waves in every direction from the elastic constants under that stress. It misses instabilities at other wavevectors, and any that has healed by that strain. Wavevectors are in the conventional cell's reciprocal vectors. There is no spin–orbit coupling, zero-point motion or temperature.", "known_errors": "Values of this sort haven't been checked against measurements. In a sample of cases, a finer k-mesh with less smearing moved most peaks by under 1%, but several metals' by up to 7%. Where a curve pauses, the mesh can also decide whether that pause counts as the first peak, and so change the value severalfold. Single points in a second code, our DFT code, on the same structures gave most peak stresses within 2%, and all over 1 GPa within 6%. A metal's first slope is less certain than its peak. In tests of a metal with a guest, the finer mesh moved changes from the pure host of under 20% by up to 2 percentage points, so a smaller change means little.", "peak_stress_GPa": {"r2SCAN": 25.0, "PBEsol": 24.3, "RPBE": 22.0}, "agreement": "The methods span 3 GPa, or 13% of their mean size.", "strain_at_the_peak_percent": {"r2SCAN": 13.3, "PBEsol": 12.5, "RPBE": 12.5}, "how_the_path_ends": {"r2SCAN, PBEsol and RPBE": "The stress passes through a smooth peak."}, "earlier_instability": "Whether a distortion that the path forbids sets in earlier wasn't tested. In r²SCAN, in the pure host, no tested phonon or long wave is clearly unstable at a strain of 12.5%, where the stress is 100% of its highest.", "pure_host_peak_stress_on_the_same_k_points_GPa": {"r2SCAN": 31.6, "PBEsol": 30.1, "RPBE": 27.4}, "change_from_the_pure_host_percent": {"r2SCAN": -20.7, "PBEsol": -19.2, "RPBE": -19.9}, "agreement_on_the_change": "The methods agree on the sign. They span 1.5 percentage points, or 8% of their mean size.", "unstrained_crystal": {"space_group": "Pm-3m (221)", "conventional_cell_to_which_the_indices_refer_as_a_mean_over_the_supercell": {"r2SCAN": {"a_ang": 3.15}, "PBEsol": {"a_ang": 3.129}, "RPBE": {"a_ang": 3.176}}, "volume_that_the_guest_adds_good_to_about_1_r2SCAN_ang3": -0.4, "structure_r2SCAN": {"cell_ang": [[0.0, 6.299, 0.0], [6.299, 0.0, 0.0], [0.0, 0.0, -6.299]], "atoms_ang": ["Mo 1.581 4.718 -4.718", "Mo 4.718 1.581 -4.718", "Mo 0.000 0.000 -3.150", "Mo 1.581 1.581 -1.581", "Mo 3.150 0.000 0.000", "Mo 0.000 3.150 0.000", "Mo 1.581 1.581 -4.718", "Mo 3.150 3.150 -3.150", "Mo 4.718 1.581 -1.581", "Mo 1.581 4.718 -1.581", "Mo 3.150 3.150 0.000", "Mo 4.718 4.718 -4.718", "Mo 0.000 3.150 -3.150", "Mo 3.150 0.000 -3.150", "Mo 4.718 4.718 -1.581", "Se 0.000 0.000 0.000"]}}, "path_r2SCAN": {"columns": ["strain_percent", "stress_GPa", "energy_meV_per_atom", "volume_change_percent", "strain_along_x_percent", "strain_along_y_percent", "the_Mo–Mo_bond_that_stretches_most_ang"], "rows": ["0.0 | 0.0 | 0.0 | 0.0 | 0.0 | 0.0 | 3.163", "1.0 | 3.06 | 1.5 | 0.4 | -0.3 | -0.3 | 3.197", "2.5 | 7.29 | 9.0 | 1.0 | -0.7 | -0.7 | 3.248", "5.0 | 13.6 | 34.2 | 2.0 | -1.5 | -1.5 | 3.332", "7.5 | 18.9 | 72.6 | 3.0 | -2.1 | -2.1 | 3.415", "10.0 | 22.8 | 121.1 | 3.8 | -2.9 | -2.9 | 3.5", "12.5 | 24.9 | 175.9 | 4.4 | -3.7 | -3.7 | 3.587", "13.3 | 25.0 | 194.0 | 4.5 | -4.0 | -4.0 | 3.616", "15.0 | 24.5 | 231.7 | 4.7 | -4.6 | -4.6 | 3.676", "17.5 | 20.5 | 281.5 | 4.1 | -5.9 | -5.9 | 3.729"]}, "path_PBEsol_strain_percent_and_stress_GPa": "0.0 0.0; 1.0 3.01; 2.5 7.21; 5.0 13.5; 7.5 18.7; 10.0 22.6; 12.5 24.3; 13.8 24.0; 15.0 22.9", "path_RPBE_strain_percent_and_stress_GPa": "0.0 0.0; 1.0 2.75; 2.5 6.56; 5.0 12.3; 7.5 16.9; 10.0 20.4; 12.5 22.0; 13.8 21.9; 15.0 20.9", "at_the_highest_stress_r2SCAN": {"space_group": "P4/mmm (123)", "stresses_xx_yy_zz_yz_xz_xy_GPa_tension_positive": [-0.02, -0.02, 25.0, 0.0, 0.0, 0.0], "bonds_in_the_cell_with_their_lengths_unstrained_and_here_ang": ["4 Mo–Mo: 3.16 to 3.62", "2 Mo–Se: 3.15 to 3.57", "6 Mo–Mo: 3.15 to 3.57", "4 Mo–Mo: 3.14 to 3.52", "8 Mo–Mo: 2.72 to 2.80", "16 Mo–Mo: 2.73 to 2.80", "8 Mo–Se: 2.74 to 2.80", "3 more sets", "8 Mo–Mo: 3.16 to 3.03", "12 Mo–Mo: 3.15 to 3.02", "4 Mo–Se: 3.15 to 3.02"], "structure": {"cell_ang": [[0.0, 6.05, 0.0], [6.05, 0.0, 0.0], [0.0, 0.0, -7.137]], "atoms_ang": ["Mo 1.513 4.537 -5.329", "Mo 4.537 1.513 -5.329", "Mo 0.000 0.000 -3.568", "Mo 1.513 1.513 -1.808", "Mo 3.025 0.000 0.000", "Mo 0.000 3.025 0.000", "Mo 1.513 1.513 -5.329", "Mo 3.025 3.025 -3.568", "Mo 4.537 1.513 -1.808", "Mo 1.513 4.537 -1.808", "Mo 3.025 3.025 0.000", "Mo 4.537 4.537 -5.329", "Mo 0.000 3.025 -3.568", "Mo 3.025 0.000 -3.568", "Mo 4.537 4.537 -1.808", "Se 0.000 0.000 0.000"]}}, "run_times": ["r²SCAN relaxation of the crystal, in VASP, 2 runs (1 atoms): 29 to 178 s each on 16 vCPUs (AMD EPYC).", "r²SCAN relaxations of the crystal with its guest, in VASP (16 atoms): 1,886 s on 32 vCPUs (AMD EPYC).", "r²SCAN relaxations along the path, in VASP, 3 runs (16 atoms): 1,364 to 1,670 s each on 32 vCPUs (AMD EPYC, Intel Xeon).", "r²SCAN relaxations along the path, in VASP, 2 runs (1 atoms): 404 to 839 s each on 16 vCPUs (AMD EPYC).", "r²SCAN phonons and stiffness of the unstrained crystal, in VASP (32 atoms): 2,504 s on 32 vCPUs (Intel Xeon).", "r²SCAN phonons and stiffness of the strained crystal, in VASP (32 atoms): 2,670 s on 32 vCPUs (Intel Xeon).", "r²SCAN single point at the peak, and a trial of moments, in VASP (16 atoms): 1,247 s on 32 vCPUs (AMD EPYC).", "PBEsol relaxation of the crystal, in VASP (16 atoms): 371 s on 32 vCPUs (AMD EPYC).", "PBEsol relaxations along the path, in VASP, 2 runs (16 atoms): 1,105 to 1,258 s each on 32 vCPUs (AMD EPYC).", "PBEsol relaxation of the crystal, in VASP (1 atoms): 20 s on 16 vCPUs (AMD EPYC).", "PBEsol relaxations along the path, in VASP (1 atoms): 135 s on 16 vCPUs (AMD EPYC).", "RPBE relaxation of the crystal, in VASP (16 atoms): 375 s on 32 vCPUs (AMD EPYC).", "RPBE relaxations along the path, in VASP, 2 runs (16 atoms): 1,391 to 1,413 s each on 32 vCPUs (AMD EPYC, Intel Xeon).", "RPBE relaxation of the crystal, in VASP (1 atoms): 20 s on 16 vCPUs (AMD EPYC).", "RPBE relaxations along the path, in VASP (1 atoms): 184 s on 16 vCPUs (AMD EPYC)."]}